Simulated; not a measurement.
{"series": "Pairs of Ga on a site of Si with a defect on a site of Si in 4H-SiC, at the charge 0", "what_changes": "the partner", "about": "These values are gathered from the members' own records, and the series may have further members that aren't given here. A pair of members is compared in the methods that have both. The methods disagree on it if two put it in opposite orders, each by more than any stated margin, and it's otherwise too close to tell if one is within that margin. Signs are counted likewise. A percentage is null where the mean size is within the margin. Agreement between methods doesn't show that they're right.", "quantities": [{"quantity": "the relaxation volume, in Å³", "methods_and_checks": ["Plane-wave PAW DFT, from supercells' stresses, with each method on its own lattice. Against measurements, and as a share of their mean size, HSE06 missed the volumes of 12 dopants in Si, Ge, GaAs and diamond by 20% on average, the pressure shifts of 16 levels in Si, Ge, GaAs and InP by 19%, and the traceless dipoles of 6 defects in Si and diamond by 26%, with every clear sign right. Most of those levels' shifts are largely the band's own. No other host was checked, and so no oxide or nitride."], "members": [{"member": "As on a site of Si", "HSE06": 6.2, "DD-r²SCAN": 6.1, "r²SCAN": 6.2}, {"member": "B on a site of Si", "HSE06": -1.2, "DD-r²SCAN": -1.1, "r²SCAN": -1.8}, {"member": "Be on a site of Si", "HSE06": 3.5, "DD-r²SCAN": 3.7, "HSEsol": 3.1}, {"member": "C on a site of Si", "HSE06": -5.7, "DD-r²SCAN": -5.5, "r²SCAN": -5.7}, {"member": "Ga on a site of Si", "HSE06": 8.5, "DD-r²SCAN": 8.3, "r²SCAN": 8.2}, {"member": "Mg on a site of Si", "HSE06": 11.9, "DD-r²SCAN": 11.7, "r²SCAN": 11.5}, {"member": "P on a site of Si", "HSE06": 1.6, "DD-r²SCAN": 1.5, "r²SCAN": 1.6}, {"member": "Sc on a site of Si", "HSE06": 13.0, "DD-r²SCAN": 12.9, "HSEsol": 12.4}, {"member": "vanadium on a site of Si", "HSE06": 6.1, "DD-r²SCAN": 6.1, "r²SCAN": 6.2}], "agreement": {"margin": 0.7, "all methods": {"on_each_member's_sign": {"agree": 9, "disagree": 0}, "on_each_pair's_order": {"agree": 35, "disagree": 0, "too_close_to_tell": 1}}, "DD-r²SCAN against HSE06": {"on_each_member's_sign": {"agree": 9, "disagree": 0}, "on_each_pair's_order": {"agree": 35, "disagree": 0, "too_close_to_tell": 1}, "mean_difference": -0.0222, "mean_absolute_difference_as_percent_of_the_mean_size": 2.1, "mean_absolute_difference_in_changes_between_members_as_percent_of_their_mean_size": 2.5}, "r²SCAN against HSE06": {"on_each_member's_sign": {"agree": 7, "disagree": 0}, "on_each_pair's_order": {"agree": 20, "disagree": 0, "too_close_to_tell": 1}, "mean_difference": -0.171, "mean_absolute_difference_as_percent_of_the_mean_size": 3.4, "mean_absolute_difference_in_changes_between_members_as_percent_of_their_mean_size": 4.2}, "HSEsol against HSE06": {"on_each_member's_sign": {"agree": 2, "disagree": 0}, "on_each_pair's_order": {"agree": 1, "disagree": 0}, "mean_difference": -0.5, "mean_absolute_difference_as_percent_of_the_mean_size": 6.1, "mean_absolute_difference_in_changes_between_members_as_percent_of_their_mean_size": 2.1}}}]}